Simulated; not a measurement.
{"formula": "Fr2(O2)F6", "space_group": "P1", "property": "band gap", "method": {"name": "HSE06, without phonons or spin–orbit coupling, but for the values that name the coupling", "program": "dft", "known_error": "In our tests on 150 semiconductors to which it gave 1 to 4 eV, HSE06 missed the measured gap by 0.3 eV on average, and was up to about 1 eV too narrow in ionic ones."}, "notes": ["The change that spin–orbit coupling makes to the gap is from HSE06 made self-consistent with it.", "Coordinates of k are in the reciprocal axes of the conventional cell.", "The remaining notes are on the crystal's structure and ground state.", "Nearly all the compounds of Fr from which the hull is built are copies of like elements' compounds, so a missing competing phase is likelier than usual.", "DFT overbinds the F₃⁻ ion. In our test of the free ion, F⁻ and F₂ bind by 1.03 eV in CCSD(T), but by 1.76 in r²SCAN and 1.24 in HSE06. So a crystal that holds it can seem more stable than it is, by about that difference for each ion. In our tests on three salts of Br₃⁻ and I₃⁻, which are measured from the solid halogens, r²SCAN and HSE06 differed by under 0.1 eV, against 0.6 to 0.7 for those of F₃⁻."], "structure": {"cell": {"a": 5.74, "b": 6.537, "c": 6.438, "alpha": 61.58, "beta": 88.75, "gamma": 90.19}, "sites": [["Fr", "1a", 0, 0, 0], ["Fr", "1a", 0.4803, 0.3099, 0.386], ["O", "1a", 0.8066, 0.6185, 0.7467], ["O", "1a", 0.944, 0.6944, 0.592], ["F", "1a", 0.4601, 0.7366, 0.4907], ["F", "1a", 0.4877, 0.9402, 0.2105], ["F", "1a", 0.5066, 0.1694, 0.9136], ["F", "1a", 0.9389, 0.4958, 0.0121], ["F", "1a", 0.9778, 0.0161, 0.5051], ["F", "1a", 0.9844, 0.4639, 0.497]], "relaxed_in": "r²SCAN", "starting_structure": "a guess, made by putting other elements into another crystal's structure, with its cell estimated from like compounds, by learned potentials and a fit to DFT's volumes"}, "values": {"band_gap_eV": 2.9, "gap_type": "direct", "valence_top_at": "zone-boundary point k = (0, 0.5, 0)", "conduction_bottom_at": "zone-boundary point k = (0, 0.5, 0)", "least_direct_gap_eV": 2.9, "band_gap_with_spin_orbit_eV": 2.89, "least_direct_gap_with_spin_orbit_eV": 2.89}, "ground_state": {"method": "r²SCAN", "program": "dft", "energy_above_hull_meV_per_atom": 19, "band_gap_eV": 1.9, "band_gap_with_spin_orbit_eV": 1.89, "magnetic_order": "none"}, "run_times": {"this_property": ["HSE06 single point with band energies, 2 runs (10 atoms): 21 s (3×3×3 k-mesh, bands at 1 k-point) and 25 s (48 k-points, bands at 5 k-points) on 16 vCPUs (Intel Xeon).", "HSE06+SOC single point with band energies (10 atoms, 3×3×3 k-mesh, bands at 1 k-point): 8.6 min on 32 vCPUs (Intel Xeon).", "Together these used 4.8 vCPU-hours."]}}